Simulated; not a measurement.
{"series": "Adsorption of compounds of B on α-cristobalite SiO₂(101) with 2.4 OSiMe₃ and 2.4 OH per nm²", "what_changes": "the ligands", "about": "These values are gathered from the members' own records, and the series may have further members that aren't given here. A pair of members is compared in the methods that have both. The methods disagree on it if two put it in opposite orders, each by more than any stated margin, and it's otherwise too close to tell if one is within that margin. Signs are counted likewise. A percentage is null where the mean size is within the margin. Agreement between methods doesn't show that they're right.", "quantities": [{"quantity": "adsorption energy, in eV", "methods_and_checks": ["Plane-wave PAW DFT, with one adsorbate in a periodic slab's cell. A learned potential proposed the poses, r²SCAN+rVV10 relaxed the best, and the other functionals took its lowest structure, which they relaxed again on metals and left as it was elsewhere, so another form may be lower in them. Each value is for the lowest structure found in which the adsorbate stays whole, counted from the clean slab and the free adsorbate, and is negative for binding. A member that reacted in every start, or in effect in its lowest structure, is missing. Reactions weren't searched for and no barrier was calculated, so a member with no remark on a lower product may be only metastable too. Members can also differ in their cell, as each one's coverage shows, and unlike surfaces in their slab's thickness and in how fully they're ended."], "members": [{"member": "BH3", "note": "0.6 per nm²; B bonded to the surface's O at 1.68 Å, reaching below the outermost atoms; counted from the monomer, though its vapour can be largely dimers; the search also met a lower product of a reaction, at -0.91 eV in r²SCAN+rVV10; its class is unchecked against measurements; its own record has a doubt", "r²SCAN+rVV10": -0.82, "rev-vdW-DF2": -0.78, "RPBE-D3": -0.64, "HSE06-D3": -0.84, "ωB97M-V": -0.79}, {"member": "BF3", "note": "0.6 per nm²; B bonded to the surface's O at 1.70 Å, hydrogen-bonded, reaching below the outermost atoms; its class is unchecked against measurements; its own record has a doubt", "r²SCAN+rVV10": -0.64, "rev-vdW-DF2": -0.46, "RPBE-D3": -0.26, "HSE06-D3": -0.5, "ωB97M-V": -0.6}, {"member": "BCl3", "note": "0.6 per nm²; B bonded to the surface's O at 1.61 Å, reaching below the outermost atoms; the search also met a lower product of a reaction, at -0.99 eV in r²SCAN+rVV10; its class is unchecked against measurements; its own record has a doubt", "r²SCAN+rVV10": -0.53, "rev-vdW-DF2": -0.4, "RPBE-D3": -0.2, "HSE06-D3": -0.59, "ωB97M-V": -0.67}, {"member": "BMe3", "note": "0.6 per nm²; no bond to the surface, reaching below the outermost atoms; its class is unchecked against measurements", "r²SCAN+rVV10": -0.43, "rev-vdW-DF2": -0.39, "RPBE-D3": -0.43, "HSE06-D3": -0.45, "ωB97M-V": -0.48}], "agreement": {"margin": 0.05, "all methods": {"on_each_member's_sign": {"agree": 4, "disagree": 0}, "on_each_pair's_order": {"agree": 3, "disagree": 3}}, "rev-vdW-DF2 against r²SCAN+rVV10": {"on_each_member's_sign": {"agree": 4, "disagree": 0}, "on_each_pair's_order": {"agree": 5, "disagree": 0, "too_close_to_tell": 1}, "mean_difference": 0.0975, "mean_absolute_difference_as_percent_of_the_mean_size": 16.1, "mean_absolute_difference_in_changes_between_members_as_percent_of_their_mean_size": 39.8}, "RPBE-D3 against r²SCAN+rVV10": {"on_each_member's_sign": {"agree": 4, "disagree": 0}, "on_each_pair's_order": {"agree": 4, "disagree": 2}, "mean_difference": 0.222, "mean_absolute_difference_as_percent_of_the_mean_size": 36.8, "mean_absolute_difference_in_changes_between_members_as_percent_of_their_mean_size": 100.8}, "HSE06-D3 against r²SCAN+rVV10": {"on_each_member's_sign": {"agree": 4, "disagree": 0}, "on_each_pair's_order": {"agree": 4, "disagree": 1, "too_close_to_tell": 1}, "mean_difference": 0.01, "mean_absolute_difference_as_percent_of_the_mean_size": 9.9, "mean_absolute_difference_in_changes_between_members_as_percent_of_their_mean_size": 46.9}, "ωB97M-V against r²SCAN+rVV10": {"on_each_member's_sign": {"agree": 4, "disagree": 0}, "on_each_pair's_order": {"agree": 5, "disagree": 1}, "mean_difference": -0.03, "mean_absolute_difference_as_percent_of_the_mean_size": 10.7, "mean_absolute_difference_in_changes_between_members_as_percent_of_their_mean_size": 48.4}}}]}